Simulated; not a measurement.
{"film": "amorphous In–W–Zn oxide (In:W:Zn = 3:1:2)", "defect": "one H in an oxygen vacancy", "series": "Single H atoms in oxygen vacancies in amorphous In–W–Zn oxide (In:W:Zn = 3:1:2), from site to site", "method": "Plane-wave PAW DFT in our DFT code, at the one k-point (¼, ¼, ¼) and at the film's own fixed lattice. r²SCAN found the structures, with the middle of a smooth cutoff at 330 eV in the searches and then at 540 eV. HSE06, DD-PBE0 and HISS are single points at those structures, at 510 eV. DD-PBE0 has 1/ε∞ = 0.254 of exact exchange, by the film's calculated ε∞, and HISS is a double range-separated hybrid. An even number of electrons was relaxed without spin, and then tested for a lower magnetic state in r²SCAN, but in the hybrids' single points only at saddles with a narrow gap, and where W has about a fifth or more of r²SCAN's highest filled level. \"HSE06, relaxed\" is no single point, but has each structure converged again in HSE06. At each charge DFT relaxed starting structures about the site, and for a full shell that stayed there a learned potential proposed more. The lowest form at the site was taken, which needn't be the lowest in the cell. Where hops were searched, it then settled, step by step, into any lower minimum that it reaches with its electrons kept, either over less than 0.2 eV or, if that minimum is no hop away, by a way no higher than its lowest hop. Values are for the settled form unless they say otherwise. No search was made for single electrons on one or two W ions, which r²SCAN may not hold. Only forms with the H on metal were searched, and a hydroxyl beside trapped electrons may lie lower, as one did by 1.1 eV in r²SCAN in a cell of amorphous SnO₂. Further electrons count as the defect's if a metal within 4.2 Å of the H has a good share of them, so their trap may be a new bond beside it. Some starts at −1 moved metals, an O or the H by 1 to 3 Å to make room for one, and how fast such a form arises is unknown. The learned potential followed up only the first round of those starts, and only where that gave a new or lower form. A hop moves an O or H by over 1.5 Å to another site, or changes what an H is bonded to. It keeps any trapped electrons at every minimum and saddle on its way, and in r²SCAN has a barrier back of at least 0.15 eV. Its barrier is r²SCAN's highest saddle over the start, with no zero-point energy or correction for images. Where it has several, those within 0.1 eV of that one were tested too, and some lower ones, as where its prefactor is large. Its rate adds the waiting time over any of them that lengthens the wait by a quarter or more in some method. An untested one may still be the slowest. A rate is along that one way, and counts no time in any minimum but the start. A hop's end may fall further. A single hop may be undone, so these aren't the activation energies of diffusion. Climbing-image nudged elastic bands (NEBs) ran towards the likeliest neighbouring minima. A saddle was sought at each hump, and any that converged was relaxed down both sides, until saddles, or NEBs with no hump, joined the two ends, or a few rounds had run. The lowest hops found are given, with each sort of end in turn. Rates are from harmonic transition-state theory with quantum modes and no thermal expansion, times Skodje and Truhlar's tunnelling factor for a parabolic barrier. A prefactor is one saddle's rate divided by exp(−barrier/kT), so it includes the zero-point energy, which the barrier leaves out. Every method's rate has r²SCAN's prefactor, in which any other mode within 15 cm⁻¹ of zero counts as 15. The modes are the whole cell's, at the lower cutoff. Structures and charges are r²SCAN's. A metal counts as bonded to O and to H within 2.65 and 2.45 Å for In, 2.55 and 2.25 Å for W and 2.5 and 2.25 Å for Zn. A bond to O is broken or made if it passes that by 0.15 Å on both sides. Coordinates are in Å from the O, the vacant site, the H or the middle of two H.", "film's_making": "The film is modelled by 6 cubic and periodic cells of 155 atoms, with no surface and no hydrogen of their own. They're fully oxidised (In at +3, W at +6, Zn at +2), so no cation dopes them, and they have no carriers. A learned potential cooled each from a melt, at 30 K/ps from 1,900 to 700 K, at no pressure. Its cations began mixed at random, and cells so small can't show whether they would separate. r²SCAN relaxed the cells to zero pressure, though a cube keeps a shear stress, mostly of 1 to 2 GPa, and aged them: it put a vacancy (neutral, and +2) or a proton at each O, or a hydride beside each metal atom, relaxed, undid that and relaxed again, and kept forms that were over 0.04 eV lower with no O–O or metal–metal bond. A wider search can still find lower ones. A sputtered or ALD film isn't made so, and its structure may differ.", "known_errors": "A random sample of defects was repeated, across some tens of amorphous oxides of In or Sn with various other cations. At the same structures, 55 r²SCAN barriers differed in VASP by 0.04 eV (root mean square; 5% of their mean). Against the RPA at the same structures, 227 barriers differed by 14% of their mean in r²SCAN, 8% in HSE06, 7% in DD-PBE0 and 18% in HISS (root mean squares). On average r²SCAN's were 7% lower, and HISS's 7% higher. The following tests are of the same methods in amorphous In–Ga–Zn oxides, and not in this film. At 34 sites r²SCAN's search was repeated with twice the effort and another seed. Of their 50 lowest barriers, 37 stayed within 0.05 eV. The rest moved by a median of 24%, and three several-fold, mostly as the defect began in another form. At the full cutoff and with opposite finite differences, 12 hops' r²SCAN prefactors moved by 0.08 of a decade (root mean square; 20%), but the harmonic approximation itself wasn't tested. Converged again in cells eight times as large, in r²SCAN at the lower cutoff, 61 barriers moved by 0.10 eV (root mean square; 12% of their mean), and most where the defect rearranges the film widely. Nine more had saddles whose filled level lay over r²SCAN's conduction edge or within 0.3 eV of it, and at least four of those ionised. Even with their electrons kept at the defect, the nine fell by 25% on average (17% in HSE06 at those structures), and two by over 75%.", "lab_check": "Nothing that this method gives for defects in this film has been checked against measurements. Against six measured amorphous oxides with Sn or Mg, HSE06's gaps were on average 31% too narrow, and HISS's and DD-PBE0's 12 and 15% off (root mean squares). What follows is of the same method in oxides of In, Ga and Zn alone. We found no measured barrier or rate that is known to be this defect's, so these values are unchecked. Models of films' anneals and transistors' drift that were built on like calculations have missed their tests against measurements.", "cell": {"atoms": "In30 W10 Zn20 O95", "side_Å": 12.61, "film's_density_g/cm³": 6.67}, "site": "cell 3, site 93 (In2Zn), an O that was chosen at random, apart from its cell's others", "charges": [{"charge": "+1", "start": {"vacant_O_site_in_the_perfect_film": {"its_metals_(and_how_many_O_each_has)": "Zn at 1.95 Å (5 O), In at 2.02 Å (4 O), In at 2.10 Å (5 O)", "Bader_charge_e": -1.26, "electron's_potential_energy_over_the_mean_at_O_eV": 0.61}, "hydrogen_is": "H on metal", "hydrogen": [{"nearest_O_Å": 2.793, "its_metals": "In at 1.80 Å (3 O), In at 2.35 Å (4 O)", "Bader_charge_e": -0.41}]}, "search": "36 relaxations at neighbouring places, 23 NEBs and 30 saddles", "hops": [{"hop": "from H on metal to a hydroxyl", "saddles_on_the_way": 1, "H_moves_Å": [2.58], "film's_change": {"furthest_move": "O by 0.68 Å", "move_over_0.5_Å": "2 O and 1 In", "bonds_broken": "1 In–O"}, "saddle": {"its_unstable_mode_moves_most": "H", "hydrogen": [{"nearest_O_Å": 1.497, "its_metals": "In at 1.90 Å (3 O), In at 2.24 Å (5 O)", "Bader_charge_e": -0.02}], "atoms_within_3.5_Å_of_the_moving_H_xyz": "H 0.00 0.00 0.00; O 0.54 1.39 0.16; In -1.26 -1.36 -0.42; In 0.14 1.07 -1.97; Zn 1.92 0.94 1.57; O -1.93 1.11 -1.87; O -1.37 -0.06 2.57; In -0.71 3.12 0.48; O 2.99 -0.64 1.19; Zn 2.34 -2.34 0.08; O 2.03 0.62 -2.56; O -3.24 -0.93 0.25; O -1.60 -2.83 1.16; Zn -2.98 0.52 1.66", "imaginary_wavenumber_cm⁻¹": 975}, "end": {"hydrogen_is": "a hydroxyl", "hydrogen": [{"nearest_O_Å": 1.0, "next_O_Å": 1.79, "between_those_O_Å": 2.77, "nearest_O's_metals": "Zn at 2.12 Å (4 O), In at 2.22 Å (5 O), In at 2.23 Å (3 O)", "Bader_charge_e": 0.61}], "trapped_electrons": {"of_the_highest_filled_level": "In with 3 O has 18% (and gains 0.59 e), In with 3 O has 16% (and gains 0.57 e)", "closest_of_those_metals": "In–In at 2.72 Å, against 3.21 in the perfect film"}}, "end_over_the_start_eV": {"r²SCAN": -0.51, "HSE06": -0.64, "DD-PBE0": -0.64, "HISS": -0.59, "HSE06, relaxed": -0.63}, "barrier_eV": {"r²SCAN": 0.76, "HSE06": 0.75, "DD-PBE0": 0.76, "HISS": 0.87, "HSE06, relaxed": 0.76}, "barrier's_range_across_methods": {"eV": 0.12, "percent_of_their_mean": 16}, "zero-point_change_eV": -0.03, "rates": {"100 °C": {"prefactor_THz": 6.9, "log10_of_the_rate_per_second": {"r²SCAN": 2.6, "HSE06": 2.7, "DD-PBE0": 2.5, "HISS": 1.0, "HSE06, relaxed": 2.6}, "range_in_decades": 1.7, "H's_rate_over_D's": 2.3}, "250 °C": {"prefactor_THz": 4.0, "log10_of_the_rate_per_second": {"r²SCAN": 5.3, "HSE06": 5.4, "DD-PBE0": 5.3, "HISS": 4.2, "HSE06, relaxed": 5.3}, "range_in_decades": 1.2, "H's_rate_over_D's": 1.8}, "400 °C": {"prefactor_THz": 3.2, "log10_of_the_rate_per_second": {"r²SCAN": 6.8, "HSE06": 6.9, "DD-PBE0": 6.8, "HISS": 6.0, "HSE06, relaxed": 6.8}, "range_in_decades": 0.9, "H's_rate_over_D's": 1.6}}}, {"hop": "from H on metal to a hydroxyl", "saddles_on_the_way": 1, "H_moves_Å": [2.85], "film's_change": {"furthest_move": "In by 0.64 Å", "move_over_0.5_Å": "1 In", "bonds_broken": "1 In–O"}, "saddle": {"its_unstable_mode_moves_most": "H", "hydrogen": [{"nearest_O_Å": 1.622, "its_metals": "In at 1.83 Å (3 O)", "Bader_charge_e": 0.01}], "atoms_within_3.5_Å_of_the_moving_H_xyz": "H 0.00 0.00 0.00; O -0.67 0.36 1.43; In -0.74 -0.94 -1.39; O 1.27 2.14 -0.90; O -1.08 -2.46 0.24; Zn -2.43 0.95 0.71; O -2.71 -0.52 -0.68; Zn 2.49 1.42 0.50; In -0.98 -1.54 2.28; In 0.75 1.49 -2.80; O -2.15 2.64 -0.23; O -1.32 1.46 -2.79; In -0.29 2.15 2.66", "imaginary_wavenumber_cm⁻¹": 979}, "end": {"hydrogen_is": "a hydroxyl", "hydrogen": [{"nearest_O_Å": 0.977, "next_O_Å": 2.16, "between_those_O_Å": 3.02, "nearest_O's_metals": "Zn at 2.06 Å (5 O), In at 2.19 Å (6 O), In at 2.31 Å (5 O)", "Bader_charge_e": 0.59}], "trapped_electrons": {"of_the_highest_filled_level": "In with 3 O has 20% (and gains 0.66 e), In with 3 O has 14% (and gains 0.51 e)", "closest_of_those_metals": "In–In at 2.73 Å, against 3.21 in the perfect film"}}, "end_over_the_start_eV": {"r²SCAN": -0.6, "HSE06": -0.72, "DD-PBE0": -0.71, "HISS": -0.67, "HSE06, relaxed": -0.7}, "barrier_eV": {"r²SCAN": 1.09, "HSE06": 1.17, "DD-PBE0": 1.19, "HISS": 1.39, "HSE06, relaxed": 1.18}, "barrier's_range_across_methods": {"eV": 0.3, "percent_of_their_mean": 25}, "zero-point_change_eV": -0.04, "rates": {"100 °C": {"prefactor_THz": 6.9, "log10_of_the_rate_per_second": {"r²SCAN": -1.9, "HSE06": -3.0, "DD-PBE0": -3.2, "HISS": -5.9, "HSE06, relaxed": -3.0}, "range_in_decades": 4.0, "H's_rate_over_D's": 2.2}, "250 °C": {"prefactor_THz": 4.0, "log10_of_the_rate_per_second": {"r²SCAN": 2.1, "HSE06": 1.3, "DD-PBE0": 1.2, "HISS": -0.8, "HSE06, relaxed": 1.3}, "range_in_decades": 2.8, "H's_rate_over_D's": 1.7}, "400 °C": {"prefactor_THz": 3.2, "log10_of_the_rate_per_second": {"r²SCAN": 4.3, "HSE06": 3.7, "DD-PBE0": 3.6, "HISS": 2.1, "HSE06, relaxed": 3.7}, "range_in_decades": 2.2, "H's_rate_over_D's": 1.6}}}, {"hop": "H moves among the metals", "saddles_on_the_way": 1, "H_moves_Å": [2.91], "film's_change": {"furthest_move": "Zn by 0.95 Å", "move_over_0.5_Å": "2 Zn", "bonds_broken": "1 In–O and 1 Zn–O", "bonds_made": "1 In–O and 1 Zn–O"}, "saddle": {"its_unstable_mode_moves_most": "H", "hydrogen": [{"nearest_O_Å": 2.484, "its_metals": "Zn at 1.64 Å (3 O)", "Bader_charge_e": -0.43}], "atoms_within_3.5_Å_of_the_moving_H_xyz": "H 0.00 0.00 0.00; Zn 0.74 1.47 -0.01; Zn 0.77 -1.28 1.77; O 1.01 -2.27 -0.11; O 2.52 0.46 -0.37; O -1.98 1.26 1.09; Zn 1.88 -1.20 -1.43; O -2.07 -1.61 -0.60; In -2.02 -0.69 1.71; O -0.01 2.57 -1.49; O -0.01 0.06 3.06; In -2.18 -0.28 -2.21; O 0.74 2.66 1.61; O -0.90 -2.48 1.82; In -0.84 -3.33 -0.19", "imaginary_wavenumber_cm⁻¹": 395}, "end": {"hydrogen_is": "H on metal", "hydrogen": [{"nearest_O_Å": 2.515, "its_metals": "Zn at 1.71 Å (3 O), Zn at 1.71 Å (4 O)", "Bader_charge_e": -0.43}]}, "end_over_the_start_eV": {"r²SCAN": 1.88, "HSE06": 1.91, "DD-PBE0": 1.91, "HISS": 2.01, "HSE06, relaxed": 1.87}, "barrier_eV": {"r²SCAN": 2.06, "HSE06": 2.11, "DD-PBE0": 2.11, "HISS": 2.27, "HSE06, relaxed": 2.08}, "barrier's_range_across_methods": {"eV": 0.21, "percent_of_their_mean": 10}, "zero-point_change_eV": -0.01, "rates": {"100 °C": {"prefactor_THz": 13.0, "log10_of_the_rate_per_second": {"r²SCAN": -14.7, "HSE06": -15.3, "DD-PBE0": -15.4, "HISS": -17.5, "HSE06, relaxed": -14.9}, "range_in_decades": 2.9, "H's_rate_over_D's": 1.4}, "250 °C": {"prefactor_THz": 13.0, "log10_of_the_rate_per_second": {"r²SCAN": -6.7, "HSE06": -7.2, "DD-PBE0": -7.2, "HISS": -8.7, "HSE06, relaxed": -6.9}, "range_in_decades": 2.0, "H's_rate_over_D's": 1.4}, "400 °C": {"prefactor_THz": 14.0, "log10_of_the_rate_per_second": {"r²SCAN": -2.3, "HSE06": -2.6, "DD-PBE0": -2.7, "HISS": -3.9, "HSE06, relaxed": -2.4}, "range_in_decades": 1.6, "H's_rate_over_D's": 1.3}}}]}], "note_on_the_runs": "A run of rough relaxations has up to four, with the time of all and the steps of the longest.", "run_times": ["rough r²SCAN relaxations of a search, in our DFT code, 9 runs (155 atoms): 392 to 3,016 s each on 4 vCPUs (AMD EPYC, Intel Xeon).", "rough r²SCAN bands, with their saddles and descents, in our DFT code, 23 runs (155 atoms): 182 to 4,040 s each on 4 vCPUs (AMD EPYC, Intel Xeon).", "r²SCAN saddle search and single point, in our DFT code, 3 runs (155 atoms): 208 to 393 s each on 8 vCPUs (AMD EPYC).", "single points in HSE06, DD-PBE0, HISS, with the search for lower states, in our DFT code, 4 runs (155 atoms): 45 to 52 s each on one H100.", "HSE06 saddle search and single point, in our DFT code (155 atoms): 30 s on one H100.", "r²SCAN relaxation and single point, in our DFT code, 3 runs (155 atoms): 173 to 241 s each on 8 vCPUs (AMD EPYC).", "HSE06 relaxation and single point, in our DFT code (155 atoms): 26 s on one H100.", "the whole cell's rough r²SCAN force constants, by finite differences, in our DFT code, 3 runs (155 atoms): 154 to 166 s each on one H100.", "HSE06 saddle search and single point, in our DFT code, 2 runs (155 atoms): 768 to 913 s each on 16 vCPUs (AMD EPYC).", "single points in HSE06, DD-PBE0, HISS, with the search for lower states, in our DFT code, 2 runs (155 atoms): 632 to 728 s each on 16 vCPUs (AMD EPYC).", "HSE06 relaxation and single point, in our DFT code, 2 runs (155 atoms): 472 to 560 s each on 16 vCPUs (AMD EPYC).", "the whole cell's rough r²SCAN force constants, by finite differences, in our DFT code (155 atoms): 2,868 s on 16 vCPUs (AMD EPYC)."]}